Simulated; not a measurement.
{"property": "ideal shear strength", "host": "Al3Sc", "host_structure": "L1₂", "load": "shear on (0 0 1) along [1 1 0]", "series": ["Ideal strengths of L1₂ Al3Sc", "The ideal strength of L1₂ crystals in shear on (0 0 1) along [1 1 0]"], "definition": "The crystal's (0 0 1) planes, whose normal is z, are sheared evenly towards [1 1 0], which is x, with its atoms and the other five stresses relaxed. The ideal strength is the first peak of the true stress against the engineering strain, along a path that keeps the cell's periodicity and the symmetry that the load leaves. It is an upper bound for a crystal with no defects, and real ones usually fail far below it.", "method": "r²SCAN, PBEsol and RPBE each relaxed the crystal and followed its own path, in VASP 6.6.1 (a patched build), in a cell of 4 atoms with 2,662 k-points and Methfessel–Paxton smearing of 0.2 eV. All values are from plane waves to 600 eV and the PAW datasets Al and Sc_sv_GW. Stresses were corrected for the basis's Pulay stress. An optimiser of ours relaxed whatever the load's symmetry leaves free, until what was left should change the stress by about 1% or 0.02 GPa, though a point, even the peak, can be some 6% high where the crystal is about to give way. The highest point was then nudged, within that symmetry, and relaxed again more tightly. A fall of under 2% or 0.12 GPa isn't counted as a peak. The peak is the highest calculated point, so its strain can be off by half a step, and its stress can be about 2% low. The runs had no spin, and at the highest stress a start from parallel moments found no lower state. r²SCAN's path was tested near its highest stress, and further back if it was unstable there. The test took the phonons by finite displacements (Phonopy), at the 8 wavevectors of a supercell of 32 atoms with 128 k-points, and long waves in every direction from the elastic constants under that stress. It misses instabilities at other wavevectors, and any that has healed by that strain. Wavevectors are in the conventional cell's reciprocal vectors. A long wave's stiffness isn't given where a phonon at Γ is imaginary. There is no spin–orbit coupling, zero-point motion or temperature.", "known_errors": "On the cases calculated so far, the main method missed its check against published measurements, most of them taken from abstracts or at second hand: a crystal's lowest limit in shear differed from the stress at an indenter's first pop-in by 38% (1.9 GPa) at the median of 22 crystals, and was the higher in 12, and the order was right in 83% of the pairs whose measurements differ by over 30%. In a sample of cases, a finer k-mesh with less smearing moved most peaks by under 1%, but several metals' by up to 7%. Where a curve pauses, the mesh can also decide whether that pause counts as the first peak, and so change the value severalfold. Single points in a second code, our DFT code, on the same structures gave most peak stresses within 2%, and all over 1 GPa within 6%. A metal's first slope is less certain than its peak. ", "peak_stress_GPa": {"r2SCAN": 12.9, "PBEsol": 12.1, "RPBE": 10.6}, "agreement": "The methods span 2.3 GPa, or 19% of their mean size.", "strain_at_the_peak_percent": {"r2SCAN": 28.0, "PBEsol": 28.0, "RPBE": 28.0}, "how_the_path_ends": {"r2SCAN, PBEsol and RPBE": "The stress passes through a smooth peak."}, "earlier_instability": "In r²SCAN the path becomes unstable at about 21.2% strain and 11.9 GPa, which is 92% of its highest stress, by a soft phonon at q = (0.5, 0.5, 0.5). Beyond that the crystal would leave this path. It may fail there, or turn into a less symmetric form that carries more, which wasn't followed.", "peak_stress_over_modulus_under_this_load_r2SCAN": 0.148, "unstrained_crystal": {"space_group": "Pm-3m (221)", "conventional_cell_to_which_the_indices_refer": {"r2SCAN": {"a_ang": 4.083}, "PBEsol": {"a_ang": 4.073}, "RPBE": {"a_ang": 4.136}}, "modulus_under_this_load_from_the_elastic_constants_r2SCAN_GPa": 87, "the_same_from_a_parabola_through_the_path's_first_three_points_r2SCAN_GPa": 88, "structure_r2SCAN": {"cell_ang": [[2.887, -2.887, 0.0], [2.887, 2.887, 0.0], [0.0, 0.0, 4.083]], "atoms_ang": ["Al 1.443 1.443 2.041", "Al 1.443 -1.443 2.041", "Al 2.887 0.000 0.000", "Sc 0.000 0.000 0.000"]}}, "path_r2SCAN": {"columns": ["strain_percent", "stress_GPa", "energy_meV_per_atom", "volume_change_percent", "strain_along_z_percent", "the_Al–Al_bond_that_stretches_most_ang"], "rows": ["0.0 | 0.0 | 0.0 | 0.0 | 0.0 | 2.887", "1.4 | 1.22 | 0.9 | 0.0 | 0.0 | 2.902", "3.5 | 2.95 | 5.6 | 0.1 | 0.1 | 2.925", "7.0 | 5.57 | 21.6 | 0.5 | 0.4 | 2.968", "10.5 | 7.94 | 46.8 | 1.2 | 1.1 | 3.016", "14.0 | 9.91 | 80.5 | 2.1 | 2.2 | 3.069", "17.5 | 10.9 | 119.8 | 3.3 | 4.1 | 3.131", "21.0 | 11.8 | 161.9 | 4.5 | 5.7 | 3.192", "24.5 | 12.6 | 207.0 | 5.8 | 7.1 | 3.253", "28.0 | 12.9 | 254.0 | 7.1 | 8.6 | 3.315", "31.5 | 12.6 | 301.0 | 8.5 | 10.3 | 3.38", "35.0 | 11.7 | 345.8 | 9.9 | 12.2 | 3.446"]}, "tests_of_stability_r2SCAN": {"columns": ["strain_percent", "lowest_phonon", "stiffness_of_the_softest_long_wave_GPa"], "rows": ["14.0 | 3.09 THz at q = (0.5, 0.5, 0.5) | 27.7", "21.0 | 0.41 THz at q = (0.5, 0.5, 0.5) | 9.7", "24.5 | 1.77i THz at q = (0.5, 0.5, 0.5) | –"]}, "path_PBEsol_strain_percent_and_stress_GPa": "0.0 0.0; 1.4 1.13; 3.5 2.76; 7.0 5.21; 10.5 7.45; 14.0 9.32; 17.5 10.2; 21.0 11.1; 24.5 11.8; 28.0 12.1; 31.5 11.9; 35.0 11.0", "path_RPBE_strain_percent_and_stress_GPa": "0.0 0.0; 1.4 0.99; 3.5 2.41; 7.0 4.54; 10.5 6.5; 14.0 8.0; 17.5 8.73; 21.0 9.6; 24.5 10.3; 28.0 10.6; 31.5 10.4; 35.0 9.57", "at_the_highest_stress_r2SCAN": {"space_group": "C2/m (12)", "stresses_xx_yy_zz_yz_xz_xy_GPa_tension_positive": [-0.01, 0.0, -0.01, 0.0, 12.9, 0.0], "bonds_in_the_cell_with_their_lengths_unstrained_and_here_ang": ["4 Al–Al: 2.89 to 3.32", "4 Al–Sc: 2.89 to 3.32", "2 Al–Al: 2.89 to 2.87", "2 Al–Sc: 2.89 to 2.87", "2 Al–Al: 2.89 to 2.86", "2 Al–Sc: 2.89 to 2.86", "4 Al–Al: 2.89 to 2.78", "4 Al–Sc: 2.89 to 2.78"], "structure": {"cell_ang": [[2.859, -2.875, 0.0], [2.859, 2.875, 0.0], [1.143, 0.0, 4.435]], "atoms_ang": ["Al 2.001 1.437 2.218", "Al 2.001 -1.437 2.218", "Al 2.859 0.000 0.000", "Sc 0.000 0.000 0.000"]}}, "run_times": ["r²SCAN relaxation of the crystal, in VASP (4 atoms): 341 s on 16 vCPUs (AMD EPYC).", "r²SCAN relaxations along the path, in VASP, 2 runs (4 atoms): 1,318 to 1,598 s each on 16 vCPUs (AMD EPYC).", "r²SCAN single point at the peak, and a trial of moments, in VASP (4 atoms): 560 s on 16 vCPUs (Intel Xeon).", "r²SCAN phonons and stiffness of the unstrained crystal, in VASP (32 atoms): 1,133 s on 32 vCPUs (AMD EPYC).", "r²SCAN phonons and stiffness of the strained crystal, in VASP, 3 runs (32 atoms): 4,801 to 5,476 s each on 32 vCPUs (AMD EPYC, Intel Xeon).", "PBEsol relaxation of the crystal, in VASP (4 atoms): 27 s on 16 vCPUs (AMD EPYC).", "PBEsol relaxations along the path, in VASP (4 atoms): 769 s on 16 vCPUs (AMD EPYC).", "RPBE relaxation of the crystal, in VASP (4 atoms): 42 s on 16 vCPUs (Intel Xeon).", "RPBE relaxations along the path, in VASP (4 atoms): 953 s on 16 vCPUs (AMD EPYC)."]}